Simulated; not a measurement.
{"series": "Thermal ALD on θ-CuAl₂(101) from [Cu(iPr-amd)]2", "what_changes": "the co-reactant", "about": "These values are gathered from the members' own records, and the series may have further members that aren't given here. A pair of members is compared in the methods that have both. The methods disagree on it if two put it in opposite orders, each by more than any stated margin, and it's otherwise too close to tell if one is within that margin. Signs are counted likewise. A percentage is null where the mean size is within the margin. Agreement between methods doesn't show that they're right.", "quantities": [{"quantity": "the width of the film's window of self-limited growth up to 400 °C, in K (25 for each temperature in it)", "methods_and_checks": ["Our own mean-field simulations of thermal ALD on one face of the film, every 25 °C from 50 to 650 °C, with rate constants from plane-wave DFT: rev-vdW-DF2's structures and vibrations, and each functional's single points. Doses are 10 Pa of the precursor for 2 s and 100 Pa of each co-reactant for 10 s. optB88-vdW is close kin to rev-vdW-DF2, and RPBE has no dispersion, which can give a molecule a false barrier to landing. The model has only the film's own surface and buries free carbon only where a quantity says so, so it can miss the decomposition that ends a real window. It assumes that by-products never return, so that an uphill cycle can run, that a dose of Si or B limits itself, and that just one layer of a compound film can react in a cycle, and mixes freely. It also assumes that H and a co-reactant's own species don't crowd the precursor's, though in DFT's layers they do. Many windows rest on that, so a note gives rev-vdW-DF2's value with shared crowding where it differs. Each cycle has its own list of steps, whose choice can change a carbon-bearing precursor's growth hundreds of times, and decide whether there is any. A full layer can jam, since a step's products need their whole size in it, which can give a false lack of growth. Growth can be very sensitive to those sizes: making one residue 7% smaller cut one cycle's a hundredfold, and giving fragments that differ only in H their own sizes, in place of one, moved some onsets by over 200 K, in several functionals alike. Growth counts as the film's where it's near its composition, the precursor doesn't go on depositing with its residues, and no one foreign solid stays favoured, with over one atom a nm² of its foreign elements on the face, through all the doses (in unlimited growth, the precursor's) of the last cycle, or of most of the last ones where they swing. One usually is after some dose, so a real film may be impure. Growth doesn't count as self-limited where a longer dose of the precursor, or of a co-reactant with Al or Zn, was found to raise the deposit steeply, to several layers. All four functionals put every checked deposition from a halide, a carbonyl or RuO4 too far uphill, by about half of its enthalpy's mean size, so a lack of growth, or etching, may be false even where they agree. This model missed our pass mark against published processes (70% of each outcome right, and temperatures within 50 K, better than guessing their median and 75% in order). So did an earlier version, whose cases guided its changes. It ran at its own doses, on flat faces, and is fitted to no case, but wasn't built blind to any. Growth counted, self-limited or not, at any temperature that the paper tried, unless one foreign solid stayed favoured. The figures are rev-vdW-DF2's. Its new cases are too few for a pass. Of 6 processes that grew the metal, it grew it in 3, but all of those are just old cases with one more dose. In 6 that grew an oxide or a nitride, it grew no metal, but nothing else either. For 7 precursors, its temperatures of decomposition were a mean 219 K from the published ones (42% of the absolute temperature; +162 K with its sign), or 120 K (23%; +40 K) if their carbon can become graphite, against 85 K for guessing their median. Many of the published ones are only upper bounds, and one is disputed. On the old cases, which are no test of the changes, it grew the metal in 19 of the 24 that did (RPBE in 4, and rev-vdW-DF2 in 2 if every adsorbate crowds every other), and wrongly in 3 of the 11 that didn't. It was off by 78 K (16%; +58 K) in 18 lowest reported temperatures of growth, against 47 K for guessing, and by 267 K (50%; +255 K) in 8 of decomposition, or 126 K (24%; +37 K) with graphite, against 86 K. Temperatures outside 50 to 650 °C count as those ends, and without graphite 9 of the 15 precursors didn't decompose below 650 °C. Most of the processes that grew the metal burn the ligands of Ru, Rh or Ir, and none confirms the model's growth from a chloride, or of a silicide or an aluminide. The model also missed our pass mark on published processes for Co, Cu, Ni, Pt, W and four nitrides, with no silicide or aluminide among them. They were listed beforehand, but the model was then changed after runs on closely related cycles, and a few weren't calculated. In rev-vdW-DF2 it grew the metal in 13 of 15 that did (7 if every adsorbate crowds every other, and 4 in RPBE), though two of those were only a Cu precursor's own decomposition. The count stayed at 13 until more of nitrogen's steps were added, which made it 14, but that came after these results had been seen, so the gain is no test. It grew the metal in just 2 of 12 more that had been set aside as poorer tests. It grew a conducting nitride in 2 of 10 that did, and only from 450 °C. Of 28 that gave an oxide, another nitride or nothing, it wrongly grew the conductor in 11 (4 with that crowding), and nothing in 14. With O₂ or O₃ as the only co-reactant, all 12 processes of Co, Cu, Ni and W really gave oxides, but it gave the metal in 7. It was off by a mean 122 K (23% of the absolute temperature; +89 K with its sign) in 11 lowest reported temperatures of growth, most of all on the nitrides, against 79 K for guessing their median. In 11 temperatures of decomposition, many only bounds and none on Cu or Ni, it was off by 264 K (51%; +264 K), or 135 K (26%; +84 K) with graphite, against 66 K. Those figures count as 650 °C the 2 that didn't grow below that, and the 7 that didn't decompose (1 with graphite)."], "members": [{"member": "Al(C2H5)3", "note": "Any metal from the precursor by itself grows at this compound face's rates, though it would soon cover the face, so such growth may be false. As the precursor lands, a ligand already lets go of much of its hold on the metal, so its binding includes that, and its first barriers aren't those of the whole molecule. Whether a search finds such a form is partly chance, and can make similar precursors' binding differ by over 2 eV. The precursor's carbon has no sink in the model's main runs, so any that stays shuts the face, and limits the growth by assumption. A lack of deposition by the precursor alone, or a window's upper end, is therefore no sign that it's stable. In the other limit, if its carbon can also become graphite with no barrier, which may be too easy, the precursor alone first goes on depositing at 400 °C in rev-vdW-DF2. Only bare C atoms and chains become graphite, so any other fragments can jam the face, and delay that by over 100 K. At 325 to 375 °C in rev-vdW-DF2; 350 °C in optB88-vdW the cycles don't settle, but swing, and their mean is given. Such swings need the model's uniform layer, and may not be real. In rev-vdW-DF2 at 325 to 400 °C a dose converts or removes nearly all of the main solid in the one layer within reach, so with a deeper reach it might go on. Near or below the simulated amounts of Cu*, iPr-amd*, C* and N*, DFT's layers rebuild the face or react, so their saturation is unsure, and a real face may go on reacting.", "rev-vdW-DF2": 0.0, "r²SCAN+rVV10": 0.0, "optB88-vdW": 0.0, "RPBE": 0.0}, {"member": "Al(CH3)2Cl and then H2", "note": "Any metal from the precursor by itself grows at this compound face's rates, though it would soon cover the face, so such growth may be false. As the precursor lands, a ligand already lets go of much of its hold on the metal, so its binding includes that, and its first barriers aren't those of the whole molecule. Whether a search finds such a form is partly chance, and can make similar precursors' binding differ by over 2 eV. The precursor's carbon has no sink in the model's main runs, so any that stays shuts the face, and limits the growth by assumption. A lack of deposition by the precursor alone, or a window's upper end, is therefore no sign that it's stable. In the other limit, if its carbon can also become graphite with no barrier, which may be too easy, the precursor alone first goes on depositing at 400 °C in rev-vdW-DF2. Only bare C atoms and chains become graphite, so any other fragments can jam the face, and delay that by over 100 K. Growth counts as self-limited at 275 to 325 °C in RPBE, though it's unlimited at a lower temperature. Only thresholds tell the two apart, so it may still rise in step with the dose. At 100 and 400 °C in rev-vdW-DF2; 200 °C in r²SCAN+rVV10; 400 °C in optB88-vdW the cycles don't settle, but swing, and their mean is given. Such swings need the model's uniform layer, and may not be real. In rev-vdW-DF2 at 300 and 350 to 400 °C a dose converts or removes nearly all of the main solid in the one layer within reach, so with a deeper reach it might go on. Near or below the simulated amounts of Cu*, C*, Cl* and N*, DFT's layers rebuild the face or react, so their saturation is unsure, and a real face may go on reacting.", "rev-vdW-DF2": 0.0, "r²SCAN+rVV10": 0.0, "optB88-vdW": 0.0, "RPBE": 0.0}, {"member": "Al(CH3)3", "note": "Any metal from the precursor by itself grows at this compound face's rates, though it would soon cover the face, so such growth may be false. As the precursor lands, a ligand already lets go of much of its hold on the metal, so its binding includes that, and its first barriers aren't those of the whole molecule. Whether a search finds such a form is partly chance, and can make similar precursors' binding differ by over 2 eV. The precursor's carbon has no sink in the model's main runs, so any that stays shuts the face, and limits the growth by assumption. A lack of deposition by the precursor alone, or a window's upper end, is therefore no sign that it's stable. In the other limit, if its carbon can also become graphite with no barrier, which may be too easy, the precursor alone first goes on depositing at 400 °C in rev-vdW-DF2. Only bare C atoms and chains become graphite, so any other fragments can jam the face, and delay that by over 100 K. Growth counts as self-limited at 275 °C in RPBE, though it's unlimited at a lower temperature. Only thresholds tell the two apart, so it may still rise in step with the dose. At 225 and 300 °C in rev-vdW-DF2 the cycles don't settle, but swing, and their mean is given. Such swings need the model's uniform layer, and may not be real. In rev-vdW-DF2 at 300 and 350 to 400 °C a dose converts or removes nearly all of the main solid in the one layer within reach, so with a deeper reach it might go on. Near or below the simulated amounts of Cu*, C* and N*, DFT's layers rebuild the face or react, so their saturation is unsure, and a real face may go on reacting.", "rev-vdW-DF2": 0.0, "r²SCAN+rVV10": 0.0, "optB88-vdW": 0.0, "RPBE": 0.0}, {"member": "Al(CH3)3 and then H2", "note": "Any metal from the precursor by itself grows at this compound face's rates, though it would soon cover the face, so such growth may be false. As the precursor lands, a ligand already lets go of much of its hold on the metal, so its binding includes that, and its first barriers aren't those of the whole molecule. Whether a search finds such a form is partly chance, and can make similar precursors' binding differ by over 2 eV. The precursor's carbon has no sink in the model's main runs, so any that stays shuts the face, and limits the growth by assumption. A lack of deposition by the precursor alone, or a window's upper end, is therefore no sign that it's stable. In the other limit, if its carbon can also become graphite with no barrier, which may be too easy, the precursor alone first goes on depositing at 400 °C in rev-vdW-DF2. Only bare C atoms and chains become graphite, so any other fragments can jam the face, and delay that by over 100 K. Growth counts as self-limited at 275 °C in RPBE, though it's unlimited at a lower temperature. Only thresholds tell the two apart, so it may still rise in step with the dose. In rev-vdW-DF2 at 300 to 325 and 400 °C a dose converts or removes nearly all of the main solid in the one layer within reach, so with a deeper reach it might go on. Near or below the simulated amounts of Cu*, C* and N*, DFT's layers rebuild the face or react, so their saturation is unsure, and a real face may go on reacting.", "rev-vdW-DF2": 0.0, "r²SCAN+rVV10": 0.0, "optB88-vdW": 0.0, "RPBE": 0.0}, {"member": "Al(CH3CH(CH2)CH3)3", "note": "Any metal from the precursor by itself grows at this compound face's rates, though it would soon cover the face, so such growth may be false. As the precursor lands, a ligand already lets go of much of its hold on the metal, so its binding includes that, and its first barriers aren't those of the whole molecule. Whether a search finds such a form is partly chance, and can make similar precursors' binding differ by over 2 eV. The precursor's carbon has no sink in the model's main runs, so any that stays shuts the face, and limits the growth by assumption. A lack of deposition by the precursor alone, or a window's upper end, is therefore no sign that it's stable. In the other limit, if its carbon can also become graphite with no barrier, which may be too easy, the precursor alone first goes on depositing at 400 °C in rev-vdW-DF2. Only bare C atoms and chains become graphite, so any other fragments can jam the face, and delay that by over 100 K. At 225, 275 and 325 to 350 °C in r²SCAN+rVV10; 350 °C in optB88-vdW the cycles don't settle, but swing, and their mean is given. Such swings need the model's uniform layer, and may not be real. In rev-vdW-DF2 at 100, 150 and 225 to 400 °C a dose converts or removes nearly all of the main solid in the one layer within reach, so with a deeper reach it might go on. Near or below the simulated amounts of Cu*, iPr-amd*, C* and N*, DFT's layers rebuild the face or react, so their saturation is unsure, and a real face may go on reacting.", "rev-vdW-DF2": 0.0, "r²SCAN+rVV10": 0.0, "optB88-vdW": 0.0, "RPBE": 0.0}, {"member": "Al(N(CH3)2)3 and then H2", "note": "Any metal from the precursor by itself grows at this compound face's rates, though it would soon cover the face, so such growth may be false. As the precursor lands, a ligand already lets go of much of its hold on the metal, so its binding includes that, and its first barriers aren't those of the whole molecule. Whether a search finds such a form is partly chance, and can make similar precursors' binding differ by over 2 eV. The precursor's carbon has no sink in the model's main runs, so any that stays shuts the face, and limits the growth by assumption. A lack of deposition by the precursor alone, or a window's upper end, is therefore no sign that it's stable. In the other limit, if its carbon can also become graphite with no barrier, which may be too easy, the precursor alone first goes on depositing at 400 °C in rev-vdW-DF2. Only bare C atoms and chains become graphite, so any other fragments can jam the face, and delay that by over 100 K. Growth counts as self-limited at 275 to 400 °C in RPBE, though it's unlimited at a lower temperature. Only thresholds tell the two apart, so it may still rise in step with the dose. At 300 °C in r²SCAN+rVV10; 325 °C in optB88-vdW the cycles don't settle, but swing, and their mean is given. Such swings need the model's uniform layer, and may not be real. In rev-vdW-DF2 at 350 to 400 °C a dose converts or removes nearly all of the main solid in the one layer within reach, so with a deeper reach it might go on. Near or below the simulated amounts of Cu*, N(CH3)2*, C* and N*, DFT's layers rebuild the face or react, so their saturation is unsure, and a real face may go on reacting.", "rev-vdW-DF2": 0.0, "r²SCAN+rVV10": 0.0, "optB88-vdW": 0.0, "RPBE": 0.0}, {"member": "AlCl3 and then H2", "note": "Any metal from the precursor by itself grows at this compound face's rates, though it would soon cover the face, so such growth may be false. At 325 °C in r²SCAN+rVV10 the deposit rises in step with the precursor's dose, though the precursor alone deposits almost nothing. That run has only the shared steps, and may crowd the precursor's own O, N or Si differently, so either result may be false. As the precursor lands, a ligand already lets go of much of its hold on the metal, so its binding includes that, and its first barriers aren't those of the whole molecule. Whether a search finds such a form is partly chance, and can make similar precursors' binding differ by over 2 eV. The precursor's carbon has no sink in the model's main runs, so any that stays shuts the face, and limits the growth by assumption. A lack of deposition by the precursor alone, or a window's upper end, is therefore no sign that it's stable. In the other limit, if its carbon can also become graphite with no barrier, which may be too easy, the precursor alone first goes on depositing at 400 °C in rev-vdW-DF2. Only bare C atoms and chains become graphite, so any other fragments can jam the face, and delay that by over 100 K. Growth counts as self-limited at 250 to 300 °C in r²SCAN+rVV10; 350 to 400 °C in RPBE, though it's unlimited at a lower temperature. Only thresholds tell the two apart, so it may still rise in step with the dose. At 125 °C in RPBE the cycles don't settle, but swing, and their mean is given. Such swings need the model's uniform layer, and may not be real. Near or below the simulated amounts of Cu*, C*, Cl* and N*, DFT's layers rebuild the face or react, so their saturation is unsure, and a real face may go on reacting.", "rev-vdW-DF2": 0.0, "r²SCAN+rVV10": 0.0, "optB88-vdW": 0.0, "RPBE": 0.0}, {"member": "AlH(CH3)2", "note": "Any metal from the precursor by itself grows at this compound face's rates, though it would soon cover the face, so such growth may be false. As the precursor lands, a ligand already lets go of much of its hold on the metal, so its binding includes that, and its first barriers aren't those of the whole molecule. Whether a search finds such a form is partly chance, and can make similar precursors' binding differ by over 2 eV. The precursor's carbon has no sink in the model's main runs, so any that stays shuts the face, and limits the growth by assumption. A lack of deposition by the precursor alone, or a window's upper end, is therefore no sign that it's stable. In the other limit, if its carbon can also become graphite with no barrier, which may be too easy, the precursor alone first goes on depositing at 400 °C in rev-vdW-DF2. Only bare C atoms and chains become graphite, so any other fragments can jam the face, and delay that by over 100 K. In rev-vdW-DF2 at 50 to 400 °C a dose converts or removes nearly all of the main solid in the one layer within reach, so with a deeper reach it might go on. Near or below the simulated amounts of Cu*, iPr-amd*, C* and N*, DFT's layers rebuild the face or react, so their saturation is unsure, and a real face may go on reacting.", "rev-vdW-DF2": 0.0, "r²SCAN+rVV10": 0.0, "optB88-vdW": 0.0, "RPBE": 0.0}, {"member": "AlH3(N(CH3)3)", "note": "Any metal from the precursor by itself grows at this compound face's rates, though it would soon cover the face, so such growth may be false. As the precursor lands, a ligand already lets go of much of its hold on the metal, so its binding includes that, and its first barriers aren't those of the whole molecule. Whether a search finds such a form is partly chance, and can make similar precursors' binding differ by over 2 eV. The precursor's carbon has no sink in the model's main runs, so any that stays shuts the face, and limits the growth by assumption. A lack of deposition by the precursor alone, or a window's upper end, is therefore no sign that it's stable. In the other limit, if its carbon can also become graphite with no barrier, which may be too easy, the precursor alone first goes on depositing at 400 °C in rev-vdW-DF2. Only bare C atoms and chains become graphite, so any other fragments can jam the face, and delay that by over 100 K. In rev-vdW-DF2 at 50 to 300 and 400 °C a dose converts or removes nearly all of the main solid in the one layer within reach, so with a deeper reach it might go on. Near or below the simulated amounts of Cu*, iPr-amd*, C* and N*, DFT's layers rebuild the face or react, so their saturation is unsure, and a real face may go on reacting.", "rev-vdW-DF2": 0.0, "r²SCAN+rVV10": 0.0, "optB88-vdW": 0.0, "RPBE": 0.0}, {"member": "AlI3 and then H2", "note": "Any metal from the precursor by itself grows at this compound face's rates, though it would soon cover the face, so such growth may be false. At 325 °C in r²SCAN+rVV10 the deposit rises in step with the precursor's dose, though the precursor alone deposits almost nothing. That run has only the shared steps, and may crowd the precursor's own O, N or Si differently, so either result may be false. As the precursor lands, a ligand already lets go of much of its hold on the metal, so its binding includes that, and its first barriers aren't those of the whole molecule. Whether a search finds such a form is partly chance, and can make similar precursors' binding differ by over 2 eV. The precursor's carbon has no sink in the model's main runs, so any that stays shuts the face, and limits the growth by assumption. A lack of deposition by the precursor alone, or a window's upper end, is therefore no sign that it's stable. In the other limit, if its carbon can also become graphite with no barrier, which may be too easy, the precursor alone first goes on depositing at 400 °C in rev-vdW-DF2. Only bare C atoms and chains become graphite, so any other fragments can jam the face, and delay that by over 100 K. Growth counts as self-limited at 250 to 300 °C in r²SCAN+rVV10, though it's unlimited at a lower temperature. Only thresholds tell the two apart, so it may still rise in step with the dose. At 50 to 75 °C in rev-vdW-DF2 the cycles don't settle, but swing, and their mean is given. Such swings need the model's uniform layer, and may not be real. Up to 400 °C the film is etched as CuI in only some functionals (350 to 400 °C in RPBE), so that may be their error. At 350 °C that gas's vapour pressure is about 1e-5 Pa in rev-vdW-DF2, 1e-9 Pa in r²SCAN+rVV10, 1e-6 Pa in optB88-vdW and 1e2 Pa in RPBE. Near or below the simulated amounts of Cu*, C*, I* and N*, DFT's layers rebuild the face or react, so their saturation is unsure, and a real face may go on reacting.", "rev-vdW-DF2": 0.0, "r²SCAN+rVV10": 0.0, "optB88-vdW": 0.0, "RPBE": 0.0}], "agreement": {"margin": 25.0, "all methods but RPBE": {"on_each_member's_sign": {"agree": 0, "disagree": 0, "too_close_to_tell": 10}, "on_each_pair's_order": {"agree": 0, "disagree": 0, "too_close_to_tell": 45}}, "all methods": {"on_each_member's_sign": {"agree": 0, "disagree": 0, "too_close_to_tell": 10}, "on_each_pair's_order": {"agree": 0, "disagree": 0, "too_close_to_tell": 45}}, "r²SCAN+rVV10 against rev-vdW-DF2": {"on_each_member's_sign": {"agree": 0, "disagree": 0, "too_close_to_tell": 10}, "on_each_pair's_order": {"agree": 0, "disagree": 0, "too_close_to_tell": 45}, "mean_difference": 0.0, "mean_absolute_difference_as_percent_of_the_mean_size": null, "mean_absolute_difference_in_changes_between_members_as_percent_of_their_mean_size": null}, "optB88-vdW against rev-vdW-DF2": {"on_each_member's_sign": {"agree": 0, "disagree": 0, "too_close_to_tell": 10}, "on_each_pair's_order": {"agree": 0, "disagree": 0, "too_close_to_tell": 45}, "mean_difference": 0.0, "mean_absolute_difference_as_percent_of_the_mean_size": null, "mean_absolute_difference_in_changes_between_members_as_percent_of_their_mean_size": null}, "RPBE against rev-vdW-DF2": {"on_each_member's_sign": {"agree": 0, "disagree": 0, "too_close_to_tell": 10}, "on_each_pair's_order": {"agree": 0, "disagree": 0, "too_close_to_tell": 45}, "mean_difference": 0.0, "mean_absolute_difference_as_percent_of_the_mean_size": null, "mean_absolute_difference_in_changes_between_members_as_percent_of_their_mean_size": null}}}]}